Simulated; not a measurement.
{"formula": "SrFeN2", "space_group": "P2_1/c", "property": "magnetic ground state among collinear orders", "method": {"name": "r²SCAN", "program": "dft", "known_error": "On metals of V to Ni other than oxides and halides in our tests, it told rightly whether a magnet has a net moment or is an antiferromagnet in 82 of 96, made strong magnets' net moments 14% too large on average, and gave moments to 13 of 22 that have no magnetic order. Its competing phases and elements may have used any of our builds. Put on one zero, their energies agreed within 0.13 meV per atom in nine of ten, but about one magnetic run in fifty ended in another state."}, "notes": ["The moments are spins alone, and a site's is that within a sphere whose radius is about 0.4 of its atom's shortest bond.", "A label such as N1 counts that element's sites, in the structure's order.", "The polarisation is averaged over about 0.1 eV.", "Moments that are too large can reverse the polarisation's sign, as they do in iron.", "In our tests r²SCAN made most magnetic metals' net moments too large, a few by over half. A weak moment can be several times too large, and even a large one may not be real."], "caution": "Some of these results are doubtful; see the notes after them.", "structure": {"cell": {"a": 5.918, "b": 7.936, "c": 5.48, "beta": 114.99}, "sites": [["Sr", "4e", 0.1743, 0.093, 0.3382], ["Fe", "4e", 0.4075, 0.6346, 0.4064], ["N", "4e", 0.2598, 0.0729, 0.9049], ["N", "4e", 0.3343, 0.6907, 0.0651]], "relaxed_in": "r²SCAN", "starting_structure": "a guess, made by putting other elements into another crystal's structure, and relaxing or resizing it with learned potentials"}, "values": {"magnetic_order": "ferrimagnetic", "kind_of_order_is_decided_in_this_method": true, "net_moment_μB_per_formula_unit": 0.92, "magnetisation_T": 0.18, "site_moments_μB": {"Fe": [2.65, -1.31], "N1": 0.09}, "spin_polarisation_at_fermi_level_percent": 21, "list_of_orders": [{"order": "spins opposed in all of the Fe–Fe pairs at 2.42 Å, all at 3.30 Å, none at 5.43 Å and none at 5.48 Å", "energy_meV_per_magnetic_atom": -185}, {"order": "the ground state's order (spins opposed in all of the Fe–Fe pairs at 2.42 Å, all at 3.30 Å, all at 5.43 Å and none at 5.48 Å)", "energy_meV_per_magnetic_atom": -184}, {"order": "spins opposed in none of the Fe–Fe pairs at 2.42 Å, all at 3.30 Å, none at 5.43 Å and none at 5.48 Å", "energy_meV_per_magnetic_atom": -182}, {"order": "spins opposed in none of the Fe–Fe pairs at 2.42 Å, all at 3.30 Å, all at 5.43 Å and none at 5.48 Å", "energy_meV_per_magnetic_atom": -182}, {"order": "parallel spins (1.2 μB on Fe)", "energy_meV_per_magnetic_atom": 0}]}, "ground_state": {"method": "r²SCAN", "program": "dft", "energy_above_hull_meV_per_atom": 40}, "notes_on_the_results": {"notes": ["By their coarse meshes of k-points, the list's energies can be several meV off.", "Spins are opposed in all of the Fe–Fe pairs at 2.42 Å and in all at 3.30 Å.", "This is the lowest state found from 28 collinear starts. The list's distances and energies, per Fe, are from rougher runs with fewer k-points, on one structure close to the final one. With the two compared states relaxed and with the full k-points, this state lies 169 meV per Fe below parallel spins. The order that is lowest in the list has no final run to set against this one, so the pattern of the opposed spins is in doubt. The list leaves out further states.", "This order's structure is far from that of the state with which it's compared, and no relaxation from it ended with parallel spins, so their difference needn't be a coupling of the spins.", "In its magnetic order, a distortion shifts atoms by up to 0.10 Å, which is averaged out in the structure that is given. Before that averaging, half of Fe has 4 N at 1.84 to 1.91 Å and half has 4 N at 1.73 to 1.83 Å.", "It isn't a half-metal: the majority spin has a gap of 0.40 eV, but the Fermi level lies 0.11 eV below it.", "Without a U, r²SCAN may turn an insulating nitride with moments into a metal: in our tests HSE06 opened a gap of over 0.3 eV in 12 of 40 such metals."]}}